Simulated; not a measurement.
{"formula": "K2SiS4", "space_group": "C2/m", "property": "band gap", "method": {"name": "HSE06, without phonons or spin–orbit coupling, but for the values that name the coupling", "program": "dft", "known_error": "In our tests on 150 semiconductors to which it gave 1 to 4 eV, HSE06 missed the measured gap by 0.3 eV on average, and was up to about 1 eV too narrow in ionic ones."}, "notes": ["Coordinates of k are in the reciprocal axes of the conventional cell."], "structure": {"cell": {"a": 13.649, "b": 6.936, "c": 9.084, "beta": 122.44}, "sites": [["K", "4i", 0.089, 0, 0.3506], ["K", "4i", 0.3413, 0, 0.2079], ["Si", "4i", 0.3383, 0, 0.7856], ["S", "4i", 0.1749, 0, 0.7475], ["S", "4i", 0.3741, 0, 0.5928], ["S", "8j", 0.0879, 0.2522, 0.0401]], "relaxed_in": "r²SCAN+rVV10", "starting_structure": "a guess, made by putting other elements into another crystal's structure, and relaxing or resizing it with learned potentials"}, "values": {"band_gap_eV": 3.42, "gap_type": "indirect", "valence_top_at": "Γ", "conduction_bottom_at": "zone-boundary point k = (1, 0, −0.5)", "least_direct_gap_eV": 3.48, "least_direct_gap_at": "zone-boundary point k = (1, 0, −0.5)", "band_gap_with_spin_orbit_eV": 3.42}, "ground_state": {"method": "r²SCAN+rVV10", "program": "dft", "energy_above_hull_meV_per_atom": 2, "band_gap_eV": 2.64, "magnetic_order": "none"}, "notes_on_the_results": {"notes": ["Spin–orbit coupling doesn't change the gap in r²SCAN on this structure, and so is taken not to change HSE06's."]}, "run_times": {"this_property": ["HSE06 single point with band energies (14 atoms, 30 k-points, bands at 4 k-points): 16 s on 16 vCPUs (Intel Xeon).", "r²SCAN single point, 2 runs (14 atoms): 9 s (30 k-points) and 18 s (108 k-points) on 4 vCPUs (Intel Xeon).", "r²SCAN single point with band energies (14 atoms, 30 k-points, bands at 73 k-points): 6 s on 16 vCPUs (Intel Xeon).", "r²SCAN single point with band energies (14 atoms, 30 k-points, bands at 23 k-points): 14 s on 4 vCPUs (Intel Xeon).", "r²SCAN+SOC single point with band energies (14 atoms, 30 k-points, with a search for the band edges over many further k-points): 18 s on 16 vCPUs (Intel Xeon).", "Together these used 13 vCPU-minutes.", "Of these, the runs added for a study of the band edges with spin–orbit coupling (methods run: r²SCAN, r²SCAN+SOC) used 9.1 vCPU-minutes.", "A calculation may also rest on runs that weren't added for it."]}}